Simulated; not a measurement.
{"formula": "LaWC2", "space_group": "Pnma", "property": "Bader charges", "method": {"name": "r²SCAN, with Bader's analysis of the density", "program": "our DFT code", "known_error": "In our tests on over 100 crystals, our DFT code's and VASP's mean charges of an element differed by 0.01 e in the median, and by about 0.3 e at most, in perchlorates, where our DFT code's match a calculation with all the electrons."}, "notes": ["Sites are numbered by element in the order of the structure's list, and are given only where an element's atoms differ by 0.05 e or more.", "A Bader charge is not an oxidation state: in a salt it's usually smaller, and in an alloy it also counts how the atoms share the space.", "Our own script averages the atoms' charges, and gives any maximum of the density on a bond between two like atoms of a non-metal or metalloid to those atoms.", "Electrons between the atoms, as in an electride, count as an atom's unless the density has a maximum there.", "The values leave out spin–orbit coupling."], "structure": {"cell": {"a": 5.896, "b": 3.805, "c": 10.687}, "sites": [["La", "4c", 0.0812, 0.25, 0.1442], ["W", "4c", 0.4291, 0.25, 0.8996], ["C", "4c", 0.1394, 0.25, 0.7412], ["C", "4c", 0.1783, 0.25, 0.4535]], "relaxed_in": "r²SCAN", "starting_structure": "a guess, made by putting other elements into another crystal's structure, and relaxing or resizing it with learned potentials"}, "values": {"mean_charges_e": {"La": 1.62, "W": 1.58, "C": -1.6}, "charges_of_unlike_sites_e": {"C1": -1.57, "C2": -1.63}, "mean_basin_volumes_Å3": {"La": 19.5, "W": 13.2, "C": 13.6}}, "ground_state": {"method": "r²SCAN", "program": "our DFT code", "energy_above_hull_meV_per_atom": 65, "magnetic_order": "none"}, "run_times": {"this_property": ["Our DFT code, r²SCAN single point with Bader charges (16 atoms, 392 k-points): 14 s on 16 vCPUs (AMD EPYC)."]}}